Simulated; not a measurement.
{"formula": "GeNb2Se4", "space_group": "P2_1/c", "property": "Bader charges", "method": {"name": "r²SCAN+rVV10, with Bader's analysis of the density", "program": "our DFT code", "known_error": "In our tests on over 100 crystals, our DFT code's and VASP's mean charges of an element differed by 0.01 e in the median, and by about 0.3 e at most, in perchlorates, where our DFT code's match a calculation with all the electrons."}, "notes": ["A Bader charge is not an oxidation state: in a salt it's usually smaller, and in an alloy it also counts how the atoms share the space.", "Our own script averages the atoms' charges, and gives any maximum of the density on a bond between two like atoms of a non-metal or metalloid to those atoms."], "caution": "The crystal's structure or ground state is in some doubt; see the notes after the results.", "values": {"mean_charges_e": {"Ge": 0.04, "Nb": 1.36, "Se": -0.69}, "mean_basin_volumes_Å3": {"Ge": 16.0, "Nb": 13.5, "Se": 28.0}}, "structure": {"cell": {"a": 6.15, "b": 7.711, "c": 13.78, "beta": 108.56}, "sites": [["Ge", "4e", 0.2503, 0.1261, 0.2507], ["Nb", "4e", 0.1432, 0.0339, 0.7496], ["Nb", "4e", 0.3567, 0.7139, 0.7501], ["Se", "4e", 0.0551, 0.2389, 0.3816], ["Se", "4e", 0.1315, 0.7365, 0.3811], ["Se", "4e", 0.3683, 0.5145, 0.1182], ["Se", "4e", 0.4442, 0.0148, 0.1192]], "relaxed_in": "r²SCAN+rVV10", "starting_structure": "a guess, made by putting other elements into another crystal's structure, and relaxing or resizing it with learned potentials"}, "ground_state": {"method": "r²SCAN+rVV10", "program": "our DFT code", "energy_above_hull_meV_per_atom": 20, "magnetic_order": "none"}, "notes_on_the_results": {"notes": ["The remaining notes are on the crystal's structure and ground state.", "In r²SCAN+rVV10, a gap as narrow as this crystal's is often half the real one, or less."]}, "run_times": {"this_property": ["Our DFT code, r²SCAN+rVV10 single point with Bader charges (28 atoms, 144 k-points): 2.1 min on 16 vCPUs (Intel Xeon)."]}}